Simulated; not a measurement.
{"material": "amorphous Ge₃₀Si₆Se₆₄", "family": "chalcogenide glasses", "design": {"Ge": 30, "As": 0, "Sb": 0, "Si": 6, "Ga": 0, "chalcogens": {"Se": 100}}, "nominal_atomic_percent": {"Ge": 30, "Si": 6, "Se": 64.0}, "method": "One small cell of this glass, which a learned potential quenched from the melt. r²SCAN-D3 in the DFT code relaxed the atoms without spin, in a cell whose volume the potential had set, and HSE06 was run on the result. A gap lies between a cell's highest filled and lowest empty levels at Γ. The gap without tail states leaves about four orbitals per hundred atoms out of each band. The formation energy is from the elements' crystals, with no correction. The quench is many orders of magnitude faster than any real melt's, and the glass has no hydrogen or pores, so a deposited film may be denser or lighter. This composition may crystallise or unmix when it is really melted. In tests r²SCAN-D3 lowered the potential's resting cells by 20 to 75 meV/atom, so the potential's structures are approximate.", "check_against_measurements": "None of these values has been checked against measurements.", "atoms_in_the_cell": {"Ge": 24, "Se": 51, "Si": 5}, "shows_crystalline_order": false, "formation_energy_ev_per_atom": -0.245, "r2scan_gap_ev": 1.175, "r2scan_gap_without_tail_states_ev": 1.788, "hse06_gap_ev": 1.655, "hse06_gap_without_tail_states_ev": 2.337, "relaxation": {"converged": true, "steps": 21, "energy_change_ev": -3.667, "largest_force_left_ev_per_angstrom": 0.046}, "structure_from_the_learned_potential": {"cubic_cell_side_angstrom": 13.513, "positions_angstrom": {"Ge": [[12.003, 11.707, 11.575], [2.058, 6.74, 2.333], [3.989, 4.101, 10.891], [6.67, 7.244, 5.471], [10.227, 3.235, 7.409], [11.293, 1.919, 11.381], [3.157, 7.494, 5.008], [4.894, 9.479, 12.009], [8.854, 4.408, 9.951], [5.121, 1.522, 13.142], [4.832, 13.142, 11.259], [10.232, 6.249, 5.234], [6.483, 13.36, 5.429], [7.042, 12.267, 8.334], [8.868, 9.634, 6.351], [12.784, 0.272, 3.86], [7.153, 11.811, 1.039], [13.196, 8.449, 4.529], [8.355, 7.179, 12.376], [0.114, 1.986, 6.962], [11.725, 0.874, 1.031], [2.037, 6.845, 12.136], [12.609, 8.455, 10.689], [1.822, 10.564, 10.93]], "Se": [[7.432, 9.837, 8.611], [7.185, 13.189, 10.52], [1.993, 2.853, 11.239], [0.181, 13.27, 1.715], [5.623, 3.788, 12.546], [4.471, 3.19, 8.749], [6.419, 2.017, 4.467], [7.266, 0.886, 0.817], [8.929, 3.934, 1.899], [3.849, 1.596, 1.681], [11.681, 10.326, 4.308], [7.427, 6.244, 10.388], [8.548, 12.889, 6.537], [8.605, 6.959, 6.912], [10.526, 6.326, 12.902], [0.805, 4.065, 7.875], [13.488, 7.882, 2.217], [1.618, 9.151, 5.745], [4.018, 10.819, 9.987], [5.769, 12.199, 3.348], [12.908, 12.002, 5.442], [10.592, 0.859, 3.114], [11.057, 4.723, 9.099], [12.169, 9.637, 12.702], [10.519, 13.293, 12.763], [4.962, 11.63, 13.35], [3.914, 8.153, 2.841], [8.951, 2.897, 11.898], [11.458, 1.192, 7.534], [2.305, 5.327, 0.459], [0.469, 2.182, 4.63], [0.644, 9.459, 9.214], [3.754, 6.456, 10.539], [5.018, 12.842, 7.216], [6.957, 9.465, 4.797], [12.157, 3.112, 0.064], [8.435, 9.616, 12.115], [9.86, 7.365, 3.141], [7.994, 3.023, 8.228], [1.743, 0.628, 8.036], [2.094, 5.466, 4.335], [10.605, 8.059, 9.434], [2.365, 9.17, 12.9], [4.694, 7.098, 6.778], [6.882, 7.033, 0.741], [0.7, 12.608, 11.435], [6.63, 5.421, 3.967], [10.191, 3.871, 5.121], [12.368, 6.824, 6.07], [10.65, 11.672, 9.568], [13.471, 6.283, 11.149]], "Si": [[9.339, 9.851, 10.025], [2.245, 2.655, 8.957], [10.072, 4.186, 13.479], [8.15, 6.052, 2.378], [5.781, 0.865, 2.606]]}}, "structure_relaxed_by_dft": {"cubic_cell_side_angstrom": 13.513, "positions_angstrom": {"Ge": [[11.991, 11.696, 11.73], [2.203, 6.877, 2.325], [4.098, 4.161, 10.955], [6.886, 7.721, 5.296], [10.44, 3.261, 7.283], [11.601, 1.904, 11.701], [3.28, 7.876, 4.904], [4.731, 9.619, 12.054], [9.008, 4.333, 9.849], [4.953, 1.546, 13.04], [4.499, 13.376, 11.062], [10.267, 6.288, 5.183], [6.524, 12.915, 5.037], [6.953, 12.327, 8.379], [9.103, 10.241, 6.482], [13.171, 13.238, 4.001], [6.143, 11.723, 1.281], [13.228, 8.518, 4.428], [8.213, 7.221, 12.316], [0.382, 1.797, 6.939], [13.209, 0.623, 1.08], [2.05, 6.851, 12.119], [12.472, 8.381, 10.777], [1.763, 10.415, 10.754]], "Se": [[7.515, 9.851, 8.597], [6.94, 13.124, 10.596], [1.986, 3.09, 11.38], [0.699, 12.154, 2.223], [5.744, 3.792, 12.568], [4.49, 3.085, 8.882], [5.882, 1.921, 4.516], [6.786, 0.711, 1.012], [8.454, 3.884, 1.689], [3.473, 1.947, 1.426], [11.527, 10.171, 4.103], [7.447, 6.093, 10.311], [8.811, 12.812, 7.037], [8.642, 7.014, 6.791], [10.321, 6.3, 12.829], [0.989, 3.962, 7.715], [0.01, 7.735, 2.195], [1.577, 9.412, 5.606], [3.887, 10.414, 9.813], [4.581, 12.333, 3.206], [12.26, 11.742, 5.668], [11.588, 1.054, 2.932], [11.222, 4.702, 9.039], [12.071, 9.573, 12.783], [11.036, 13.297, 13.176], [4.25, 11.85, 13.124], [3.87, 8.553, 2.691], [9.086, 2.773, 11.748], [11.611, 1.189, 7.294], [2.575, 5.471, 0.47], [1.335, 1.196, 4.882], [0.372, 9.384, 9.188], [3.739, 6.485, 10.492], [5.056, 12.577, 7.072], [7.343, 9.937, 4.623], [11.975, 3.383, 0.185], [8.343, 9.604, 12.114], [9.92, 7.156, 2.984], [8.209, 2.964, 8.093], [1.621, 0.571, 8.566], [2.467, 5.7, 4.356], [10.522, 8.009, 9.468], [2.187, 9.138, 12.819], [4.885, 7.789, 6.636], [6.804, 7.198, 0.721], [0.764, 12.418, 11.572], [6.49, 5.773, 3.944], [10.466, 3.922, 5.023], [12.403, 6.938, 6.001], [10.572, 11.784, 9.772], [13.38, 6.269, 11.387]], "Si": [[9.329, 9.871, 10.056], [2.249, 2.653, 9.133], [9.895, 4.163, 13.456], [8.02, 6.053, 2.303], [5.099, 0.991, 2.673]]}}, "run_times": ["a learned potential's quench at 0.5 K/ps in LAMMPS, 4 melts to a run, 4 runs (400 atoms): 7,572 to 7,704 s each on 4 vCPUs (Intel Xeon).", "a learned potential's quench of 6 small cells in LAMMPS (80 atoms): 243 s on 4 vCPUs (AMD EPYC).", "r²SCAN-D3 relaxation, 6 runs (79 to 81 atoms): 87 to 284 s each on 16 vCPUs (AMD EPYC, Intel Xeon).", "r²SCAN-D3 single point, 6 runs (79 to 81 atoms): 9 to 32 s each on 16 vCPUs (AMD EPYC, Intel Xeon).", "HSE06 single point, 6 runs (79 to 81 atoms): 27 to 104 s each on 16 vCPUs (AMD EPYC, Intel Xeon)."]}